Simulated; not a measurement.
{"formula": "EuAtCl", "space_group": "Pnma", "property": "orbital make-up of the electronic states", "method": {"name": "r²SCAN+rVV10, with Löwdin's projections of the states", "program": "our DFT code", "known_error": "In our tests on 61 crystals, our DFT code and VASP agreed within 0.05 eV on a centre and 1 point on a share nine times in ten, but another choice of orbitals often changes a share by 10 to 60% of itself, and typically moves a centre by 0.1 eV, or by 0.3 for an early metal's d and 0.7 for a metal's p."}, "notes": ["Our DFT code projects the states on free atoms' orbitals, made orthogonal by Löwdin's method, and our own script averages over energy, so counts and shares are approximate.", "A shell's centre is the mean energy of the middle 80% of its filled states, over all its element's atoms, and its marks are the means around their 10% and 90% points. Its count includes its share of the bonds, so a formally empty shell has one too.", "Energies are from the valence-band top, and states are counted down to −12 eV, or −17 for Eu 5d, At 6p and Cl 3p. A shell may have gaps between its marks, so its centre is a mean and needn't be a level. Weight in a distant band can pull a mark far out, and the centre too.", "The shares of the highest filled and the lowest empty state are means over any states that are degenerate with them. Those within 0.3 eV can differ, since a flatter band nearby can outweigh that state.", "The rest of the states lies in shells that aren't named, such as most elements' outer s, or in no orbital, as between the atoms. Most metals' empty p shells aren't projected on, so their neighbours' counts and shares take in part of that weight.", "The d shell of Eu is wide enough to take in part of the neighbours' states, so its weight in the filled states can be too high.", "These states are calculated without spin–orbit coupling, which would split At 6p and Eu 4f, and could mix or swap the make-up of the band edges.", "The remaining notes are on the crystal's structure and ground state.", "Nearly all the compounds of At from which the hull is built are copies of like elements' compounds, so a missing competing phase is likelier than usual.", "r²SCAN can make the volume of a compound of divalent Eu 5% too small. Spin–orbit coupling, left out unless a result names it, is strong in At. In our r²SCAN tests it raised four astatides' formation energies by 0.2 eV per At atom, lowered KAtF₄'s by as much, and narrowed the astatides' gaps by up to 0.9 eV.", "r²SCAN puts europium's filled 4f states too high, so the real gap may be much wider than r²SCAN's.", "The ground state's two gaps alone don't show whether spin–orbit coupling has inverted the bands.", "With spin–orbit coupling a gap in r²SCAN+rVV10 is usually too narrow, unless the bands are inverted, so it needn't be nearer the real one than the gap without.", "r²SCAN+rVV10 can choose the wrong magnetic order, or give one to a crystal that really has none."], "structure": {"cell": {"a": 8.271, "b": 4.696, "c": 9.632}, "sites": [["Eu", "4c", 0.2094, 0.25, 0.1171], ["At", "4c", 0.4754, 0.25, 0.8309], ["Cl", "4c", 0.3569, 0.25, 0.4376]], "relaxed_in": "r²SCAN+rVV10", "starting_structure": "a guess, made by putting other elements into another crystal's structure, with its cell estimated from like compounds, by learned potentials and a fit to DFT's volumes"}, "values": {"filled_shells": {"Eu 5d": {"electrons_per_atom": 1.2, "centre_eV": null, "lower_mark_eV": null, "upper_mark_eV": -2.9}, "Eu 4f": {"electrons_per_atom": 7.0, "centre_eV": -0.08, "lower_mark_eV": -0.1, "upper_mark_eV": 0.0}, "At 6p": {"electrons_per_atom": 5.2, "centre_eV": -3.5, "lower_mark_eV": -5.3, "upper_mark_eV": -2.6}, "Cl 3p": {"electrons_per_atom": 5.4, "centre_eV": -5.13, "lower_mark_eV": -5.9, "upper_mark_eV": -3.5}}, "shares_within_0.3_eV_of_the_valence_band_top_percent": {"Eu 4f": 99}, "shares_within_0.3_eV_of_the_conduction_band_bottom_percent": {"Eu 5d": 74, "Eu 4f": 3, "At 6p": 2, "Cl 3p": 1, "the rest": 21}, "shares_of_the_highest_filled_state_percent": {"Eu 4f": 96, "At 6p": 2, "Cl 3p": 1}, "shares_of_the_lowest_empty_state_percent": {"Eu 5d": 72, "Eu 4f": 4, "Cl 3p": 1, "At 6p": 1, "the rest": 23}, "other_spins_edge_below_the_valence_band_top_eV": 2.24, "other_spins_edge_above_the_conduction_band_bottom_eV": 0.44, "top_and_bottom_have_opposite_spins": false}, "ground_state": {"method": "r²SCAN+rVV10", "program": "our DFT code", "energy_above_hull_meV_per_atom": 0, "magnetic_order": "ferromagnetic"}, "notes_on_the_results": {"notes": ["Part of Eu 5d lies far down, among the s bands, which pull its lower mark down to −16.0 eV, and can pull its centre too, which comes out at −5.67 eV, so neither is given as a value."]}, "run_times": {"this_property": ["Our DFT code, r²SCAN+rVV10 single point with density of states (12 atoms, 54 k-points, 504-point k-mesh for the density of states, spin-polarised): 2.2 min on 16 vCPUs (Intel Xeon)."]}}